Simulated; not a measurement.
{"material": "C2/m Al₂O₃(100) on F-43m InSb(100)", "family": "junctions of semiconductors and insulators", "design": {"substrate": "InSb", "film": "Al2O3 C2/m", "fit": 1}, "method": "One abrupt interface between two stoichiometric slabs in vacuum, at 0 K, with the film strained to the substrate. Indices are on the axes of each space group's standard setting. Each crystal was relaxed beforehand in r²SCAN+rVV10 in VASP. The learned potential PET-MAD ranked its faces and endings, and with D3 chose the arrangement, and but for magnetic metals and some other magnets set the film's thinning and inner displacements and each slab's far face, which DFT holds as they are. r²SCAN+rVV10 in our DFT code (PAW, 480 eV, dipole correction) relaxed up to 6 Å on each side of the interface, and the same atoms of each slab alone, for up to three pairs of endings. The values are those of the pair with the highest work of separation less the cost of its two cuts, which is the potential's less what the bare slabs gain in DFT. Band edges are those of the unstrained bulk crystals in HSE06, plus any spin–orbit shift from r²SCAN in VASP, lined up by the atoms' potentials in each slab's middle, and followed to the interface along any field there.", "check_against_measurements": {"summary": "The valence offsets were compared with published measurements on 103 pairs, whatever face was measured, and the conduction offsets on 40, many of them derived from measured gaps. They were 0.91 and 0.93 eV off (root mean square). Half of the valence offsets were within 0.38 eV, but 19 missed by over 1 eV, and the worst by 3.9 eV. Sorted afterwards, those with a face that is said to be made neutral by a partly filled plane, or with a warning of a field, did no better than predicting no change, and those with a gap of over 6 eV were about 1.2 eV off. The work and the dipole are unchecked. About a fifth of the library was added after this comparison: most of its magnets, ordered alloys and semimetals, every crystal of over 24 atoms, and those with Pr, Nd or a noble gas.", "properties": {"valence offset": {"bar": "missed, with a mean error in a change of 0.92 eV, against a bar of 0.35 and 1.76 for predicting no change", "least_change_taken_as_resolved": "0.95 eV"}, "conduction offset": {"bar": "missed, with a mean error in a change of 0.70 eV, against a bar of 0.35 and 1.42 for predicting no change", "least_change_taken_as_resolved": "0.95 eV"}}}, "known_limit": "Our DFT code often warns that a k-mesh, which is shifted off Γ, lacks the crystal's symmetry. For 107 bulk crystals with that warning, the HSE06 gaps were within 0.1 eV of VASP's. Its effect on the slabs is untested.", "warnings": ["Nothing tests how far the two crystals would react in time, or whether this interface could be grown. Other faces, endings or oxygen contents can give very different values."], "caution": "Some of these results are doubtful; see the notes after them.", "substrate": {"formula": "InSb", "space_group": "F-43m", "lattice_lengths_A": [6.528, 6.528, 6.528], "face": "(100)", "cells_in_the_ending": 2, "outer_planes_before_relaxing": "In, Sb₂ at 1.6 Å", "on_the_relaxed_bare_face": "each element's outermost atom lies at a depth of 0.0 Å for In and 0.1 Å for Sb", "hse06_gap_eV": 0.09, "r2scan_rvv10_gap_without_spin_orbit_coupling_eV": 0.09, "spin_orbit_coupling_included": true, "bare_ionisation_energy_eV": 4.36, "bare_electron_affinity_eV": 4.27}, "film": {"formula": "Al2O3", "space_group": "C2/m", "lattice_lengths_A": [11.754, 2.903, 5.61], "face": "(100)", "cells_in_the_ending": 1, "outer_planes_before_relaxing": "AlO₂, Al at 0.9 Å, O₂ at 2.0 Å", "on_the_relaxed_bare_face": "each element's outermost atom lies at a depth of 0.0 Å for O and 0.3 Å for Al", "note": "The lattice lengths are the unstrained crystal's, and the bare levels the strained film's.", "hse06_gap_eV": 6.64, "r2scan_rvv10_gap_without_spin_orbit_coupling_eV": 5.57, "spin_orbit_coupling_included": false, "bare_ionisation_energy_eV": 7.92, "bare_electron_affinity_eV": 1.28}, "fit": "5 cells of Al₂O₃(100) on 4 of InSb(100), with [011] along [001], in 85.2 Å² and 256 atoms; the film is strained by +4.1% and +0.6% in the plane and −2.6% along its normal", "values": {"valence_offset_eV": -4.32, "conduction_offset_eV": 2.23, "work_of_separation_J_per_m2": 0.32, "shortest_distance_across_A": 2.57, "interface_dipole_eV": -0.76, "alignment": "straddling (type I), with the lower conduction edge in InSb and the higher valence edge in InSb"}, "standard_errors": {}, "definitions": {"valence_offset_eV": "The film's valence edge less the substrate's.", "conduction_offset_eV": "The film's conduction edge less the substrate's.", "work_of_separation_J_per_m2": "The energy to part the interface into two relaxed slabs, with the film still strained.", "shortest_distance_across_A": "The shortest distance between an atom of the substrate and one of the film.", "interface_dipole_eV": "How far joining raises the film's levels against the substrate's, from where a common vacuum level puts them."}, "search": ["the learned potential PET-MAD, with D3's dispersion, relaxed 32 placings of 2 pairs of endings, and has a work of separation of 0.33 J/m² for this one", "InSb(100) is made neutral by a partly filled outer plane, and ends, before relaxing and in 2 cells of its face, in In, Sb₂ at 1.6 Å", "Al₂O₃ ends, before relaxing and in one cell of its face, in AlO₂, Al at 0.9 Å, O₂ at 2.0 Å"], "other_endings": ["in the same DFT with InSb ending in Sb, In₂ at 1.6 Å, which ranks 0.45 J/m² behind: valence offset −3.33 eV, conduction offset +3.22 eV, dipole −0.01 eV and work of separation 0.16 J/m², with a bare ionisation energy of 4.59 eV for InSb and O–Sb nearest across (its joined cell's furthest atom, of Sb, moved 1.96 Å; less sure, for a rearranged joined cell and a rearranged bare slab)"], "bonding": "shortest distance across 2.57 Å (O–In, the film's atom first); contacts within 1.17 times their covalent radii and 0.7 Å of both atoms' shortest: none", "structure": {"cell_A": [[4.616, 4.616, 0.0], [-9.231, 9.231, 0.0], [0.0, 0.0, 57.6]], "symbols": "In Sb Sb In In Sb Sb In In Sb Sb In In Sb Sb In In Sb Sb In In Sb Sb In In Sb Sb In In Sb Sb In In Sb Sb In In Sb Sb In In Sb Sb In In Sb Sb In In Sb Sb In In Sb Sb In O O Al Al O O Al Al O O O O Al Al O O Al Al O O O O Al Al O O Al Al O O O O Al Al O O Al Al O O O O Al Al O O Al Al O O O O Al Al O O Al Al O O O O Al Al O O Al Al O O O O Al Al O O Al Al O O O O Al Al O O Al Al O O O O Al Al O O Al Al O O O O Al Al O O Al Al O O O O Al Al O O Al Al O O O O Al Al O O Al Al O O O O Al Al O O Al Al O O O O Al Al O O Al Al O O O O Al Al O O Al Al O O O O Al Al O O Al Al O O O O Al Al O O Al Al O O O O Al Al O O Al Al O O O O Al Al O O Al Al O O", "substrate_atoms": 56, "positions_from_the_learned_potential_A": [[-2.29, 6.9, 7.22], [-0.36, 2.31, 7.2], [0.4, 6.92, 7.2], [-9.23, 9.23, 8.9], [0.0, 4.61, 8.89], [2.31, 4.6, 10.55], [-2.3, 4.63, 10.55], [-2.31, 6.92, 12.17], [-2.31, 2.31, 12.17], [0.0, 2.31, 13.8], [0.0, 6.92, 13.8], [-9.23, 9.23, 15.43], [0.0, 4.62, 15.43], [2.31, 4.62, 17.06], [-2.31, 4.62, 17.06], [-6.92, 11.54, 18.69], [-2.31, 2.31, 18.69], [-0.0, 2.31, 20.32], [0.0, 6.92, 20.32], [-9.23, 9.23, 21.96], [0.0, 4.62, 21.96], [2.29, 4.64, 23.56], [-2.3, 4.59, 23.57], [2.3, 2.31, 25.17], [2.3, 6.91, 25.28], [0.04, 1.91, 26.86], [-0.07, 7.29, 26.86], [-0.04, 4.6, 27.41], [-6.9, 11.52, 7.22], [-4.98, 6.92, 7.2], [-4.21, 11.54, 7.2], [-4.61, 4.61, 8.9], [-4.61, 9.23, 8.89], [-2.3, 9.22, 10.55], [-6.92, 9.24, 10.55], [-6.92, 11.54, 12.17], [-6.92, 6.92, 12.17], [-4.62, 6.92, 13.8], [-4.62, 11.54, 13.8], [-4.62, 4.62, 15.43], [-4.62, 9.23, 15.43], [-2.31, 9.23, 17.06], [-6.92, 9.23, 17.06], [-2.31, 6.92, 18.69], [-2.31, 11.54, 18.69], [-4.62, 6.92, 20.32], [-4.62, 11.54, 20.32], [-4.62, 4.62, 21.96], [-4.62, 9.23, 21.96], [-2.31, 9.27, 23.57], [-6.91, 9.22, 23.56], [-2.31, 6.93, 25.15], [-6.92, 6.95, 25.28], [-4.55, 6.59, 26.87], [-4.66, 11.96, 26.85], [-4.57, 9.29, 27.41], [-3.83, 7.09, 50.4], [-2.77, 10.26, 50.38], [-3.76, 11.91, 50.14], [-3.3, 8.67, 49.65], [-4.69, 9.12, 48.65], [-3.75, 11.93, 48.33], [-2.38, 11.43, 47.37], [-4.66, 9.21, 46.78], [-2.89, 9.89, 46.67], [-3.71, 7.44, 46.59], [-4.71, 9.06, 44.86], [-2.76, 5.66, 44.77], [-3.76, 7.28, 44.7], [-4.19, 10.58, 44.02], [-2.83, 10.07, 43.05], [-3.73, 7.38, 42.86], [-5.14, 7.79, 41.89], [-2.8, 10.17, 41.21], [-3.8, 11.79, 41.14], [-1.85, 8.39, 41.05], [-2.86, 10.0, 39.31], [-3.68, 7.53, 39.21], [-4.68, 9.15, 39.15], [-2.34, 11.53, 38.47], [-3.74, 11.94, 37.5], [-4.65, 9.25, 37.31], [-3.28, 8.74, 36.33], [-5.56, 6.5, 35.66], [-3.79, 7.2, 35.59], [-2.76, 10.26, 35.5], [-3.77, 11.87, 33.75], [-1.81, 8.5, 33.66], [-2.82, 10.1, 33.59], [-5.09, 7.88, 32.99], [-3.73, 7.4, 31.99], [-2.81, 10.18, 31.71], [-1.42, 9.72, 30.73], [-3.72, 7.34, 30.17], [-1.95, 8.15, 29.97], [-2.71, 5.74, 29.95], [-1.06, 6.17, 50.4], [-4.62, 4.72, 50.38], [-5.61, 6.37, 50.14], [-0.53, 7.75, 49.65], [-1.92, 8.2, 48.65], [-5.6, 6.39, 48.33], [-4.23, 5.89, 47.37], [-1.89, 8.29, 46.78], [-0.12, 8.97, 46.67], [-0.94, 6.52, 46.59], [-1.94, 8.13, 44.86], [0.01, 4.74, 44.77], [-0.99, 6.35, 44.7], [-1.43, 9.66, 44.02], [-0.06, 9.15, 43.05], [-0.96, 6.46, 42.86], [-2.37, 6.87, 41.89], [-0.03, 9.25, 41.21], [-5.65, 6.25, 41.14], [0.92, 7.47, 41.05], [-0.09, 9.08, 39.31], [-0.91, 6.61, 39.21], [-1.91, 8.22, 39.15], [-4.19, 5.99, 38.47], [-5.59, 6.4, 37.5], [-1.88, 8.33, 37.31], [-0.51, 7.81, 36.33], [-2.79, 5.58, 35.66], [-1.02, 6.27, 35.59], [-4.61, 4.72, 35.5], [-5.61, 6.33, 33.75], [0.96, 7.59, 33.67], [-0.05, 9.19, 33.59], [-2.33, 6.96, 32.95], [-0.95, 6.45, 31.99], [-4.63, 4.66, 31.7], [-3.24, 4.18, 30.73], [-0.95, 6.54, 30.17], [0.86, 7.19, 30.05], [0.05, 4.78, 29.84], [1.71, 5.24, 50.4], [-1.85, 3.8, 50.38], [-2.84, 5.45, 50.14], [2.24, 6.82, 49.65], [0.85, 7.27, 48.65], [-2.83, 5.46, 48.33], [-1.46, 4.97, 47.37], [0.88, 7.36, 46.78], [-1.97, 3.43, 46.67], [1.83, 5.6, 46.59], [0.83, 7.21, 44.86], [2.78, 3.82, 44.77], [1.78, 5.43, 44.7], [-3.27, 4.12, 44.02], [-1.9, 3.61, 43.05], [1.81, 5.53, 42.86], [0.4, 5.94, 41.89], [-1.88, 3.71, 41.21], [-2.88, 5.33, 41.14], [-0.92, 1.93, 41.05], [-1.94, 3.54, 39.31], [1.86, 5.68, 39.21], [0.86, 7.3, 39.15], [-1.42, 5.07, 38.47], [-2.82, 5.48, 37.5], [0.89, 7.4, 37.31], [2.26, 6.89, 36.33], [-0.02, 4.66, 35.66], [1.75, 5.35, 35.59], [-1.84, 3.8, 35.5], [-2.85, 5.42, 33.75], [-0.89, 2.05, 33.67], [-1.89, 3.65, 33.59], [0.43, 6.04, 32.99], [1.8, 5.52, 32.04], [-1.84, 3.75, 31.71], [-0.48, 3.23, 30.73], [1.86, 5.57, 30.25], [-1.02, 1.67, 30.03], [2.81, 3.92, 29.96], [-4.75, 13.55, 50.4], [0.92, 2.87, 50.38], [-0.07, 4.52, 50.14], [0.39, 1.29, 49.65], [-1.0, 1.74, 48.65], [-0.06, 4.54, 48.33], [1.31, 4.05, 47.37], [-0.97, 1.82, 46.78], [0.8, 2.5, 46.67], [-0.01, 0.06, 46.59], [-1.02, 1.67, 44.86], [-3.68, 12.12, 44.77], [-4.69, 13.74, 44.7], [-0.5, 3.2, 44.02], [0.86, 2.69, 43.05], [4.58, 4.61, 42.86], [3.17, 5.02, 41.89], [0.89, 2.79, 41.21], [-0.11, 4.41, 41.14], [-7.39, 10.24, 41.05], [0.83, 2.62, 39.31], [0.02, 0.15, 39.21], [-0.99, 1.76, 39.15], [1.35, 4.14, 38.47], [-0.05, 4.56, 37.5], [-0.96, 1.86, 37.31], [0.41, 1.35, 36.33], [2.75, 3.73, 35.66], [-4.72, 13.66, 35.59], [0.93, 2.88, 35.5], [-0.08, 4.49, 33.76], [-7.35, 10.36, 33.68], [0.88, 2.73, 33.59], [3.22, 5.11, 32.99], [4.59, 4.62, 32.02], [0.91, 2.82, 31.7], [2.29, 2.33, 30.71], [4.59, 4.64, 30.19], [-7.47, 9.98, 29.98], [-3.65, 12.23, 30.01], [-6.6, 8.01, 50.4], [-5.54, 11.18, 50.38], [2.7, 3.6, 50.14], [-6.07, 9.59, 49.65], [-7.46, 10.04, 48.65], [2.71, 3.62, 48.33], [-5.15, 12.35, 47.37], [-7.43, 10.13, 46.78], [-5.66, 10.81, 46.67], [-6.48, 8.37, 46.59], [-7.48, 9.98, 44.86], [-5.53, 6.58, 44.77], [-6.53, 8.2, 44.7], [2.27, 2.28, 44.02], [-5.6, 11.0, 43.05], [-6.5, 8.3, 42.86], [-7.9, 8.71, 41.89], [-5.57, 11.1, 41.21], [2.66, 3.48, 41.14], [-4.62, 9.32, 41.05], [-5.63, 10.93, 39.31], [-6.45, 8.45, 39.21], [-7.45, 10.07, 39.15], [-5.11, 12.45, 38.47], [2.72, 3.63, 37.5], [-7.42, 10.17, 37.31], [-6.05, 9.66, 36.33], [-3.72, 12.04, 35.66], [-6.56, 8.12, 35.59], [-5.53, 11.19, 35.5], [2.7, 3.56, 33.76], [-4.58, 9.42, 33.69], [-5.59, 11.03, 33.59], [-7.87, 8.81, 33.0], [-6.48, 8.33, 32.04], [-5.57, 11.1, 31.71], [-4.18, 10.66, 30.73], [-6.53, 8.32, 30.25], [-4.71, 9.11, 29.85], [-5.53, 6.7, 30.02]], "relaxed_positions_A": [[-2.29, 6.9, 7.22], [-0.36, 2.31, 7.2], [0.4, 6.92, 7.2], [-9.23, 9.23, 8.9], [0.0, 4.61, 8.89], [2.31, 4.6, 10.55], [-2.3, 4.63, 10.55], [-2.31, 6.92, 12.17], [-2.31, 2.31, 12.17], [0.0, 2.31, 13.8], [0.0, 6.92, 13.8], [-9.23, 9.23, 15.43], [0.0, 4.62, 15.43], [2.31, 4.62, 17.06], [-2.31, 4.62, 17.06], [-6.92, 11.54, 18.69], [-2.31, 2.31, 18.69], [0.0, 2.31, 20.32], [0.0, 6.92, 20.32], [-9.23, 9.23, 21.96], [0.0, 4.62, 21.96], [2.3, 4.63, 23.57], [-2.3, 4.59, 23.57], [2.3, 2.31, 25.18], [2.31, 6.91, 25.25], [0.02, 1.91, 26.91], [-0.06, 7.28, 26.91], [-0.04, 4.59, 27.37], [-6.9, 11.52, 7.22], [-4.98, 6.92, 7.2], [-4.21, 11.54, 7.2], [-4.61, 4.61, 8.9], [-4.61, 9.23, 8.89], [-2.3, 9.22, 10.55], [-6.92, 9.24, 10.55], [-6.92, 11.54, 12.17], [-6.92, 6.92, 12.17], [-4.62, 6.92, 13.8], [-4.62, 11.54, 13.8], [-4.62, 4.62, 15.43], [-4.62, 9.23, 15.43], [-2.31, 9.23, 17.06], [-6.92, 9.23, 17.06], [-2.31, 6.92, 18.69], [-2.31, 11.54, 18.69], [-4.62, 6.92, 20.32], [-4.62, 11.54, 20.32], [-4.62, 4.62, 21.96], [-4.62, 9.23, 21.96], [-2.31, 9.26, 23.57], [-6.91, 9.22, 23.57], [-2.31, 6.93, 25.16], [-6.93, 6.94, 25.24], [-4.56, 6.58, 26.91], [-4.65, 11.95, 26.9], [-4.58, 9.27, 27.35], [-3.83, 7.09, 50.46], [-2.77, 10.26, 50.44], [-3.76, 11.91, 50.2], [-3.3, 8.67, 49.71], [-4.69, 9.12, 48.71], [-3.75, 11.92, 48.39], [-2.38, 11.43, 47.43], [-4.66, 9.21, 46.84], [-2.89, 9.89, 46.72], [-3.7, 7.44, 46.65], [-4.71, 9.05, 44.92], [-2.76, 5.66, 44.82], [-3.76, 7.27, 44.76], [-4.19, 10.58, 44.08], [-2.83, 10.07, 43.11], [-3.73, 7.38, 42.91], [-5.13, 7.79, 41.94], [-2.8, 10.17, 41.27], [-3.8, 11.79, 41.2], [-1.84, 8.39, 41.1], [-2.86, 10.0, 39.37], [-3.67, 7.53, 39.27], [-4.68, 9.14, 39.2], [-2.34, 11.53, 38.53], [-3.74, 11.94, 37.56], [-4.65, 9.25, 37.36], [-3.28, 8.73, 36.39], [-5.56, 6.5, 35.71], [-3.79, 7.19, 35.65], [-2.76, 10.26, 35.55], [-3.77, 11.87, 33.81], [-1.81, 8.49, 33.73], [-2.82, 10.1, 33.64], [-5.08, 7.88, 33.04], [-3.72, 7.4, 32.05], [-2.8, 10.18, 31.78], [-1.42, 9.72, 30.78], [-3.72, 7.36, 30.23], [-1.95, 8.15, 30.04], [-2.71, 5.74, 30.02], [-1.06, 6.16, 50.46], [-4.62, 4.72, 50.44], [-5.6, 6.37, 50.2], [-0.53, 7.74, 49.71], [-1.92, 8.19, 48.71], [-5.6, 6.38, 48.39], [-4.22, 5.89, 47.43], [-1.89, 8.28, 46.84], [-0.12, 8.96, 46.72], [-0.94, 6.52, 46.65], [-1.94, 8.13, 44.92], [0.01, 4.74, 44.82], [-0.99, 6.35, 44.76], [-1.42, 9.66, 44.08], [-0.06, 9.15, 43.11], [-0.96, 6.45, 42.91], [-2.36, 6.86, 41.94], [-0.03, 9.25, 41.27], [-5.65, 6.25, 41.2], [0.92, 7.47, 41.1], [-0.09, 9.08, 39.37], [-0.91, 6.6, 39.27], [-1.91, 8.22, 39.2], [-4.19, 5.99, 38.53], [-5.59, 6.4, 37.56], [-1.88, 8.32, 37.36], [-0.51, 7.81, 36.39], [-2.79, 5.58, 35.71], [-1.02, 6.27, 35.65], [-4.61, 4.72, 35.55], [-5.61, 6.33, 33.81], [0.96, 7.58, 33.73], [-0.05, 9.18, 33.63], [-2.32, 6.96, 33.01], [-0.95, 6.45, 32.05], [-4.63, 4.66, 31.77], [-3.24, 4.18, 30.78], [-0.94, 6.53, 30.23], [0.86, 7.19, 30.11], [0.05, 4.8, 29.93], [1.71, 5.24, 50.46], [-1.85, 3.79, 50.44], [-2.83, 5.44, 50.2], [2.24, 6.82, 49.71], [0.85, 7.27, 48.71], [-2.83, 5.46, 48.39], [-1.45, 4.97, 47.43], [0.88, 7.36, 46.84], [-1.97, 3.42, 46.72], [1.83, 5.59, 46.65], [0.83, 7.21, 44.92], [2.78, 3.81, 44.82], [1.78, 5.43, 44.76], [-3.27, 4.12, 44.08], [-1.9, 3.61, 43.11], [1.81, 5.53, 42.91], [0.41, 5.94, 41.94], [-1.88, 3.71, 41.27], [-2.88, 5.33, 41.2], [-0.92, 1.93, 41.1], [-1.93, 3.54, 39.37], [1.86, 5.68, 39.27], [0.86, 7.3, 39.2], [-1.42, 5.06, 38.53], [-2.82, 5.48, 37.56], [0.89, 7.4, 37.36], [2.26, 6.89, 36.39], [-0.02, 4.65, 35.71], [1.75, 5.35, 35.65], [-1.84, 3.8, 35.55], [-2.84, 5.41, 33.81], [-0.89, 2.04, 33.73], [-1.89, 3.65, 33.64], [0.44, 6.04, 33.04], [1.8, 5.51, 32.09], [-1.84, 3.75, 31.78], [-0.48, 3.24, 30.79], [1.86, 5.57, 30.3], [-1.02, 1.67, 30.1], [2.81, 3.92, 30.02], [-4.75, 13.55, 50.46], [0.92, 2.87, 50.44], [-0.07, 4.52, 50.2], [0.39, 1.28, 49.71], [-1.0, 1.73, 48.71], [-0.06, 4.54, 48.39], [1.32, 4.04, 47.43], [-0.96, 1.82, 46.84], [0.8, 2.5, 46.72], [-0.01, 0.05, 46.65], [-1.02, 1.67, 44.92], [-3.68, 12.12, 44.82], [-4.68, 13.74, 44.76], [-0.5, 3.2, 44.08], [0.87, 2.68, 43.11], [4.58, 4.61, 42.91], [3.18, 5.02, 41.94], [0.89, 2.79, 41.27], [-0.11, 4.4, 41.2], [-7.38, 10.24, 41.1], [0.84, 2.61, 39.37], [0.02, 0.14, 39.27], [-0.98, 1.76, 39.2], [1.35, 4.14, 38.53], [-0.05, 4.55, 37.56], [-0.95, 1.86, 37.36], [0.41, 1.35, 36.39], [2.75, 3.73, 35.71], [-4.71, 13.66, 35.65], [0.93, 2.88, 35.55], [-0.08, 4.49, 33.82], [-7.35, 10.35, 33.75], [0.88, 2.72, 33.64], [3.22, 5.11, 33.04], [4.59, 4.61, 32.07], [0.92, 2.82, 31.77], [2.29, 2.33, 30.76], [4.59, 4.63, 30.25], [-7.46, 9.97, 30.04], [-3.64, 12.22, 30.07], [-6.6, 8.01, 50.46], [-5.54, 11.18, 50.44], [2.7, 3.6, 50.2], [-6.07, 9.59, 49.71], [-7.46, 10.04, 48.71], [2.71, 3.62, 48.39], [-5.15, 12.35, 47.43], [-7.43, 10.13, 46.84], [-5.66, 10.81, 46.72], [-6.47, 8.36, 46.65], [-7.48, 9.98, 44.92], [-5.53, 6.58, 44.82], [-6.53, 8.2, 44.76], [2.27, 2.27, 44.08], [-5.59, 10.99, 43.11], [-6.5, 8.3, 42.91], [-7.9, 8.71, 41.94], [-5.57, 11.09, 41.27], [2.66, 3.48, 41.2], [-4.61, 9.31, 41.1], [-5.63, 10.92, 39.37], [-6.44, 8.45, 39.27], [-7.45, 10.07, 39.2], [-5.11, 12.45, 38.53], [2.72, 3.63, 37.56], [-7.42, 10.17, 37.36], [-6.05, 9.66, 36.39], [-3.71, 12.04, 35.71], [-6.56, 8.12, 35.65], [-5.53, 11.18, 35.55], [2.7, 3.56, 33.82], [-4.58, 9.42, 33.75], [-5.59, 11.02, 33.64], [-7.87, 8.81, 33.04], [-6.48, 8.33, 32.09], [-5.56, 11.11, 31.77], [-4.18, 10.66, 30.78], [-6.52, 8.32, 30.3], [-4.71, 9.09, 29.95], [-5.52, 6.7, 30.09]], "largest_force_eV_per_A": 0.065}, "notes_on_the_results": {"warnings": ["InSb's bare levels, and so the dipole, are those of its partly filled plane, and may be far from a real surface's. So may the line-up, where the crystals hardly bond.", "r²SCAN inverts InSb's bands, at least with spin–orbit coupling, so its shifts are those of its p and s levels at Γ, which were told apart once beforehand. Its edges are less sure for that.", "Alone, the slab of InSb has rearranged, moving an atom of In by 1.4 Å, much as in the joined cell. Its bare levels are that slab's, and the work is measured against it."]}, "run_times": ["structure search with the learned potential PET-MAD and D3 (256 atoms): 728 s on 16 vCPUs (AMD EPYC).", "r²SCAN+rVV10 potentials and edges of a bulk crystal in our DFT code, 2 runs (2 to 10 atoms): 5 s each on 16 vCPUs (AMD EPYC, Intel Xeon).", "HSE06 band edges of a bulk crystal in our DFT code, 2 runs (2 to 10 atoms): 6 to 27 s each on 16 vCPUs (AMD EPYC, Intel Xeon).", "r²SCAN+rVV10 relaxation of a slab in our DFT code, 6 runs (56 to 256 atoms): 112 to 3,890 s each on 16 vCPUs (AMD EPYC, Intel Xeon).", "r²SCAN+rVV10 single point of a slab in our DFT code, 5 runs (56 to 256 atoms): 34 to 444 s each on 16 vCPUs (AMD EPYC)."]}